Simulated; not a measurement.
{"formula": "Sc6PTe5", "space_group": "C2/m", "property": "orbital make-up of the electronic states", "method": {"name": "r²SCAN, with Löwdin's projections of the states", "program": "our DFT code", "known_error": "In our tests on 61 crystals, our DFT code and VASP agreed within 0.05 eV on a centre and 1 point on a share nine times in ten, but another choice of orbitals often changes a share by 10 to 60% of itself, and typically moves a centre by 0.1 eV, or by 0.3 for an early metal's d and 0.7 for a metal's p."}, "notes": ["Our DFT code projects the states on free atoms' orbitals, made orthogonal by Löwdin's method, and our own script averages over energy, so counts and shares are approximate.", "A shell's centre is the mean energy of the middle 80% of its filled states, over all its element's atoms, and its marks are the means around their 10% and 90% points. Its count includes its share of the bonds, so a formally empty shell has one too.", "Energies are from the Fermi level, and states are counted down to −17 eV. A shell may have gaps between its marks, so its centre is a mean and needn't be a level. Weight in a distant band can pull a mark far out, and the centre too.", "Densities of states are of both spins, and are converged to about 5%, except beside narrow peaks and in dips. Those at the Fermi level are averaged over about 0.1 eV, so beside a steep edge they take in its tail.", "The rest of the states lies in shells that aren't named, such as most elements' outer s, or in no orbital, as between the atoms. Most metals' empty p shells aren't projected on, so their neighbours' counts and shares take in part of that weight.", "The d shell of Sc is wide enough to take in part of the neighbours' states, so its weight in the filled states and at the Fermi level can be too high.", "These states are calculated without spin–orbit coupling, which would split Te 5p."], "caution": "The crystal's structure or ground state is in some doubt; see the notes after the results.", "values": {"filled_shells": {"Sc 3d": {"electrons_per_atom": 1.9, "centre_eV": -2.53, "lower_mark_eV": null, "upper_mark_eV": -0.2}, "P 3p": {"electrons_per_atom": 4.0, "centre_eV": -3.78, "lower_mark_eV": -5.3, "upper_mark_eV": -3.1}, "Te 5s": {"electrons_per_atom": 1.7, "centre_eV": -12.38, "lower_mark_eV": -13.0, "upper_mark_eV": -11.6}, "Te 5p": {"electrons_per_atom": 4.7, "centre_eV": -4.01, "lower_mark_eV": -5.5, "upper_mark_eV": -2.6}}, "states_at_the_fermi_level_per_eV_per_atom": 0.54, "mean_states_per_eV_per_atom_in_ranges_from_the_fermi_level": {"−1.5 to 0 eV": 0.28, "−0.3 to 0 eV": 0.71, "0 to 0.3 eV": 0.28, "0 to 1.5 eV": 1.02}, "shares_at_the_fermi_level_percent": {"Sc 3d": 90, "Te 5p": 3, "the rest": 6}, "states_at_the_fermi_level_per_eV_per_atom_of_its_element": {"Sc 3d": 0.97, "P 3p": 0.012, "Te 5s": 0.002, "Te 5p": 0.043}}, "structure": {"cell": {"a": 7.133, "b": 12.353, "c": 7.096, "beta": 109.42}, "sites": [["Sc", "4i", 0.2115, 0, 0.7725], ["Sc", "8j", 0.2173, 0.1443, 0.2212], ["P", "2a", 0, 0, 0], ["Te", "2d", 0, 0.5, 0.5], ["Te", "4g", 0, 0.3347, 0], ["Te", "4h", 0, 0.1753, 0.5]], "relaxed_in": "r²SCAN", "starting_structure": "a guess, made by putting other elements into another crystal's structure, and relaxing or resizing it with learned potentials"}, "ground_state": {"method": "r²SCAN", "program": "our DFT code", "energy_above_hull_meV_per_atom": 13, "magnetic_order": "ferromagnetic", "kind_of_order_is_decided_in_this_method": false}, "notes_on_the_results": {"notes": ["Part of Sc 3d lies far down, among the s bands, which pull its lower mark down to −7.2 eV, so that isn't given as a value.", "Within 1.5 eV of the Fermi level the density of states, per eV and atom and averaged over about 0.1 eV, is highest (2.24) at the upper end of that range. Unaveraged, it is under 0.002, as in a gap or a very light band, from about −1.57 to −1.22 eV.", "The remaining notes are on the crystal's structure and ground state.", "The magnetic order is undecided, since no order with opposed spins was tried. DFT often gives a metal weak moments that the real one lacks, so this one's may not be real."]}, "run_times": {"this_property": ["Our DFT code, r²SCAN single point with density of states (12 atoms, 6×6×6 k-mesh, 1,210-point k-mesh for the density of states, spin-polarised): 2.1 min on 16 vCPUs (AMD EPYC)."]}}